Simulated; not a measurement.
{"material": "amorphous Si₇₈Ta₂₂ oxide", "family": "silicate, aluminate and oxynitride glasses", "design": {"Al": 0, "Mg": 0, "Sr": 0, "La": 0, "Y": 0, "Sc": 0, "Ta": 22, "Ti": 0, "nitrogen": 0}, "nominal_atomic_percent": {"Si": 25.08, "Ta": 7.07, "O": 67.85}, "method": "One small cell of this glass, which a learned potential quenched from the melt. r²SCAN in the DFT code relaxed the atoms without spin, in a cell whose volume the potential had set, and HSE06 was run on the result. A gap lies between a cell's highest filled and lowest empty levels at Γ, so tail and defect states count. The formation energy is from the elements' crystals and O₂ and N₂ molecules, with no correction. The quench is many orders of magnitude faster than any real melt's, and the glass has no hydrogen or pores, so a deposited film may be denser or lighter. This composition may crystallise or unmix when it is really melted.", "check_against_measurements": "None of these values has been checked against measurements.", "atoms_in_the_cell": {"O": 55, "Si": 20, "Ta": 6}, "shows_crystalline_order": false, "formation_energy_ev_per_atom": -2.893, "r2scan_gap_ev": 3.132, "hse06_gap_ev": 4.246, "relaxation": {"converged": true, "steps": 8, "energy_change_ev": -0.212, "largest_force_left_ev_per_angstrom": 0.025}, "structure_from_the_learned_potential": {"cubic_cell_side_angstrom": 10.809, "positions_angstrom": {"O": [[3.645, 9.097, 9.202], [5.428, 5.441, 4.829], [4.106, 3.945, 6.694], [2.269, 10.032, 2.289], [9.901, 8.453, 6.866], [10.206, 5.328, 0.015], [7.964, 10.193, 10.028], [8.375, 5.712, 8.873], [2.987, 7.969, 4.759], [6.226, 1.48, 10.503], [7.997, 8.532, 5.048], [5.699, 3.698, 1.212], [4.091, 4.047, 3.186], [2.15, 0.319, 9.898], [10.351, 7.329, 4.511], [10.259, 3.108, 2.231], [3.354, 2.461, 8.834], [5.976, 1.366, 2.303], [1.176, 9.12, 8.38], [1.109, 0.269, 5.365], [2.278, 2.354, 3.502], [10.778, 6.847, 8.808], [1.792, 4.467, 1.861], [3.544, 10.513, 4.596], [6.685, 8.334, 8.677], [1.998, 2.326, 6.642], [4.508, 9.01, 6.708], [1.866, 5.089, 4.309], [4.651, 1.417, 6.753], [7.411, 10.115, 3.045], [8.637, 1.924, 9.494], [1.533, 7.515, 2.628], [3.861, 8.148, 1.398], [3.815, 1.862, 0.581], [6.592, 4.853, 7.163], [10.666, 2.535, 4.878], [4.783, 6.889, 10.021], [1.37, 2.701, 10.608], [8.496, 1.624, 3.603], [6.372, 8.51, 0.474], [1.647, 8.709, 0.14], [4.595, 6.42, 7.227], [10.254, 1.339, 7.136], [8.666, 6.229, 6.242], [0.175, 0.738, 2.974], [6.422, 10.735, 5.365], [5.667, 6.387, 1.809], [8.761, 7.706, 10.389], [9.005, 3.811, 7.346], [8.337, 1.007, 1.155], [5.465, 8.685, 4.253], [1.28, 7.102, 6.499], [7.547, 4.475, 3.211], [7.206, 2.306, 6.158], [7.093, 0.601, 7.812]], "Si": [[2.139, 9.527, 9.623], [2.518, 3.974, 3.272], [7.519, 0.85, 2.554], [5.402, 2.152, 0.955], [6.854, 9.49, 4.424], [5.191, 5.132, 6.38], [0.626, 1.661, 6.053], [6.218, 1.042, 6.493], [9.198, 7.638, 5.634], [7.469, 8.673, 10.097], [2.722, 1.809, 10.173], [0.422, 7.891, 7.637], [7.761, 0.927, 10.453], [2.314, 8.541, 1.626], [8.144, 5.183, 7.356], [9.529, 6.424, 9.742], [5.147, 7.449, 0.706], [4.13, 9.074, 5.117], [10.062, 1.989, 3.448], [3.53, 2.528, 7.216]], "Ta": [[4.866, 7.937, 8.311], [5.855, 4.843, 2.89], [8.541, 1.986, 7.581], [2.012, 0.472, 3.677], [0.366, 3.905, 0.843], [1.438, 6.927, 4.523]]}}, "structure_relaxed_by_dft": {"cubic_cell_side_angstrom": 10.809, "positions_angstrom": {"O": [[3.613, 9.075, 9.2], [5.439, 5.468, 4.841], [4.087, 3.956, 6.677], [2.299, 10.035, 2.282], [9.874, 8.447, 6.905], [10.213, 5.308, 0.007], [7.978, 10.199, 9.982], [8.384, 5.715, 8.863], [3.025, 7.944, 4.794], [6.225, 1.533, 10.479], [8.012, 8.553, 5.05], [5.637, 3.736, 1.232], [4.072, 4.034, 3.253], [2.144, 0.305, 9.929], [10.372, 7.328, 4.563], [10.226, 3.075, 2.169], [3.316, 2.434, 8.799], [5.971, 1.372, 2.265], [1.127, 9.148, 8.415], [1.103, 0.245, 5.32], [2.254, 2.362, 3.532], [10.79, 6.843, 8.827], [1.773, 4.467, 1.895], [3.534, 10.49, 4.606], [6.686, 8.324, 8.671], [2.002, 2.32, 6.568], [4.543, 9.015, 6.72], [1.834, 5.079, 4.351], [4.669, 1.443, 6.741], [7.382, 10.106, 3.034], [8.652, 1.924, 9.47], [1.561, 7.52, 2.673], [3.882, 8.117, 1.433], [3.81, 1.874, 0.557], [6.565, 4.83, 7.185], [10.637, 2.502, 4.834], [4.828, 6.917, 10.049], [1.367, 2.71, 10.601], [8.495, 1.579, 3.556], [6.374, 8.581, 0.461], [1.662, 8.685, 0.167], [4.579, 6.414, 7.259], [10.284, 1.317, 7.103], [8.612, 6.244, 6.234], [0.206, 0.726, 2.936], [6.433, 10.737, 5.387], [5.816, 6.44, 1.803], [8.762, 7.7, 10.378], [8.992, 3.821, 7.34], [8.303, 0.977, 1.115], [5.474, 8.676, 4.264], [1.281, 7.144, 6.527], [7.454, 4.346, 3.241], [7.25, 2.303, 6.129], [7.101, 0.672, 7.835]], "Si": [[2.123, 9.51, 9.645], [2.526, 3.978, 3.328], [7.493, 0.825, 2.51], [5.403, 2.191, 0.936], [6.856, 9.497, 4.433], [5.177, 5.147, 6.382], [0.627, 1.643, 6.0], [6.24, 1.067, 6.503], [9.189, 7.646, 5.656], [7.477, 8.682, 10.088], [2.721, 1.796, 10.161], [0.402, 7.906, 7.664], [7.738, 0.934, 10.401], [2.34, 8.533, 1.649], [8.115, 5.195, 7.351], [9.533, 6.415, 9.745], [5.196, 7.472, 0.732], [4.155, 9.069, 5.144], [10.053, 1.939, 3.4], [3.526, 2.531, 7.181]], "Ta": [[4.866, 7.919, 8.337], [5.838, 4.881, 2.901], [8.574, 2.002, 7.553], [2.032, 0.473, 3.663], [0.383, 3.902, 0.844], [1.451, 6.939, 4.563]]}}, "run_times": ["a learned potential's quench at 7 K/ps in LAMMPS, 4 melts to a run, 4 runs (398 atoms): 3,934 to 5,872 s each on 4 vCPUs (AMD EPYC).", "a learned potential's quench of 6 small cells in LAMMPS (81 atoms): 241 s on 4 vCPUs (AMD EPYC).", "r²SCAN relaxation, 6 runs (77 to 81 atoms): 42 to 91 s each on 16 vCPUs (AMD EPYC).", "r²SCAN single point, 6 runs (77 to 81 atoms): 8 to 13 s each on 16 vCPUs (AMD EPYC, Intel Xeon).", "HSE06 single point, 6 runs (77 to 81 atoms): 22 to 29 s each on 16 vCPUs (AMD EPYC)."]}